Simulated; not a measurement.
{"material": "Pm-3n Nb₃Ge(111) on P-3m1 MgI₂(0001)", "family": "metals on semiconductors and insulators", "design": {"substrate": "MgI2", "film": "Nb3Ge", "fit": 1}, "method": "One abrupt interface between two stoichiometric slabs in vacuum, at 0 K, with the film strained to the substrate. Indices are on the axes of each space group's standard setting. Each crystal was relaxed beforehand in r²SCAN+rVV10 in VASP. The learned potential PET-MAD ranked its faces and endings, and with D3 chose the arrangement, and but for magnetic metals and some other magnets set the film's thinning and inner displacements and each slab's far face, which DFT holds as they are. r²SCAN+rVV10 in our DFT code (PAW, 480 eV, dipole correction) relaxed up to 6 Å on each side of the interface, and the same atoms of each slab alone, for up to three pairs of endings. The values are those of the pair with the highest work of separation less the cost of its two cuts, which is the potential's less what the bare slabs gain in DFT. Band edges are those of the unstrained bulk crystals in HSE06, plus any spin–orbit shift from r²SCAN in VASP, lined up by the atoms' potentials in each slab's middle, and followed to the interface along any field there.", "check_against_measurements": {"summary": "The barriers were compared with published measurements on 249 pairs, whatever face was measured and with a pair's two barriers related by its measured gap, and were 0.45 eV off for electrons and 0.53 for holes (root mean square), with the largest misses on wide gaps. Their differences between two substrates under one metal beat predicting none, though for electrons only narrowly without the gaps of over 5 eV, but those between two metals on one substrate didn't: they were 0.44 eV off against 0.38, though 70% of those measured at 0.2 eV or more had the right sign. The works were compared with those of 62 pairs, mostly from liquid drops on ceramics or glass and then raised by 28% (the median by which the solid metals' calculated surface energies exceed their liquids' measured surface tensions), and were 0.76 J/m² too high on average, most of all on nitrides, SiC and diamond, and their differences were worse than predicting none (1.04 against 0.54 J/m²). The dipole is unchecked. Where two metals' barriers were calculated to differ by 0.65 eV or more, the measured difference was typically a third of that, so a ranking of metals is the calculation's, and may not hold in real contacts. The 25 electron barriers that were calculated at 0.6 eV or less, with 1.5 eV or more for holes, were 0.5 eV too low on average. About a fifth of the library was added after this comparison: most of its magnets, ordered alloys and semimetals, every crystal of over 24 atoms, and those with Pr, Nd or a noble gas. Eleven electron barriers with those metals, seven of them Cr's, were then 0.77 eV off, or 0.43 without Cr on BN, which was 2.2 eV too low. Three more were stopped unfinished.", "properties": {"electron barrier": {"bar": "missed, with an error in a change of substrate of 0.63 eV, against a bar of 0.40 and 1.31 for predicting no change", "least_change_taken_as_resolved": "0.65 eV"}, "hole barrier": {"bar": "missed, with an error in a change of substrate of 0.80 eV, against a bar of 0.40 and 1.71 for predicting no change", "least_change_taken_as_resolved": "0.8 eV"}}, "failed": {"a barrier's change between two metals on one substrate": "an error of 0.44 eV, against a bar of 0.40 and 0.38 for predicting no change", "work of separation": "an error in a change of 1.04 J/m², against a bar of 0.45 and 0.54 for predicting no change"}}, "known_limit": "Against measurements of liquid metals on crystals with a gap, this method's works of separation did worse than predicting no change. They are those of ideal, clean faces, and can be many times the measured ones, above all on diamond, SiC and nitrides.", "warnings": ["Nothing tests how far the two crystals would react in time, or whether this interface could be grown. Other faces, endings or oxygen contents can give very different values."], "substrate": {"formula": "MgI2", "space_group": "P-3m1", "lattice_lengths_A": [4.155, 4.155, 6.869], "face": "(0001)", "cells_in_the_ending": 1, "outer_planes_before_relaxing": "I, Mg at 1.7 Å", "on_the_relaxed_bare_face": "each element's outermost atom lies at a depth of 0.0 Å for I and 1.7 Å for Mg", "hse06_gap_eV": 4.14, "r2scan_rvv10_gap_without_spin_orbit_coupling_eV": 4.08, "spin_orbit_coupling_included": true, "bare_ionisation_energy_eV": 6.64, "bare_electron_affinity_eV": 2.5}, "film": {"formula": "Nb3Ge", "space_group": "Pm-3n", "lattice_lengths_A": [5.134, 5.134, 5.134], "face": "(111)", "cells_in_the_ending": 1, "outer_planes_before_relaxing": "Nb₃, Ge at 0.7 Å, Nb₃ at 1.5 Å, Ge at 2.2 Å", "on_the_relaxed_bare_face": "each element's outermost atom lies at a depth of 0.0 Å for Nb and 0.7 Å for Ge", "note": "The lattice lengths are the unstrained crystal's, and the bare levels the strained film's.", "bare_work_function_eV": 3.67}, "fit": "1 cell of Nb₃Ge(111) on 3 of MgI₂(0001), with [10-1] along [1-100], in 44.9 Å² and 59 atoms; the film is strained by −0.9% and −0.9% in the plane and +0.8% along its normal", "values": {"electron_barrier_eV": 0.35, "hole_barrier_eV": 3.79, "work_of_separation_J_per_m2": 0.67, "shortest_distance_across_A": 2.97, "interface_dipole_eV": 0.82}, "standard_errors": {}, "definitions": {"electron_barrier_eV": "The substrate's conduction edge less the Fermi level.", "hole_barrier_eV": "The Fermi level less the substrate's valence edge.", "work_of_separation_J_per_m2": "The energy to part the interface into two relaxed slabs, with the film still strained.", "shortest_distance_across_A": "The shortest distance between an atom of the substrate and one of the film.", "interface_dipole_eV": "How far joining raises the film's levels against the substrate's, from where a common vacuum level puts them."}, "search": ["the learned potential PET-MAD, with D3's dispersion, relaxed 32 placings of 2 pairs of endings, and has a work of separation of 0.80 J/m² for this one", "MgI₂ ends, before relaxing and in one cell of its face, in I, Mg at 1.7 Å", "Nb₃Ge ends, before relaxing and in one cell of its face, in Nb₃, Ge at 0.7 Å, Nb₃ at 1.5 Å, Ge at 2.2 Å"], "other_endings": ["in the same DFT with Nb₃Ge ending in Ge, Nb₃ at 0.7 Å, Ge at 1.5 Å, Nb₃ at 2.2 Å, which ranks 0.14 J/m² behind: electron barrier 0.46 eV, hole barrier 3.67 eV, dipole +0.98 eV and work of separation 0.54 J/m², with a bare work function of 3.95 eV for Nb₃Ge and Nb–I nearest across (its joined cell's furthest atom, of Ge, moved 0.36 Å)"], "bonding": "shortest distance across 2.97 Å (Nb–I, the film's atom first); contacts within 1.17 times their covalent radii and 0.7 Å of both atoms' shortest: Nb–I 6.7 per nm² at 2.97 Å", "structure": {"cell_A": [[0.0, 7.197, 0.0], [-6.233, -3.599, 0.0], [0.0, 0.0, 44.8]], "symbols": "I Mg I I Mg I I Mg I I Mg I I Mg I I Mg I I Mg I I Mg I I Mg I Ge Nb Nb Nb Ge Nb Nb Nb Ge Nb Nb Nb Ge Nb Nb Nb Ge Nb Nb Nb Ge Nb Nb Nb Ge Nb Nb Nb Ge Nb Nb Nb", "substrate_atoms": 27, "positions_from_the_learned_potential_A": [[-2.08, 1.2, 7.09], [-4.16, -0.01, 8.75], [-4.16, 2.39, 10.41], [-2.08, 1.2, 13.93], [-4.16, 0.0, 15.59], [-4.16, 2.4, 17.26], [-2.08, 1.21, 20.71], [-4.15, -0.0, 22.29], [-4.16, 2.39, 24.01], [-4.16, 4.79, 7.09], [-0.0, 7.19, 8.75], [-0.0, 2.39, 10.41], [-4.16, -2.4, 13.93], [0.0, 0.0, 15.59], [-0.0, 2.4, 17.26], [-4.13, 4.79, 20.71], [-6.23, 3.59, 22.27], [-6.21, -1.21, 24.01], [-0.0, 4.79, 7.09], [-2.08, 3.59, 8.75], [-2.08, 5.99, 10.41], [-0.0, 4.8, 13.93], [-2.08, 3.6, 15.59], [-2.08, 6.0, 17.26], [-6.23, 1.18, 20.71], [-2.07, 3.6, 22.31], [-2.07, -1.18, 24.01], [-6.21, 3.6, 37.71], [-0.42, 4.37, 37.11], [-2.2, 1.8, 37.11], [-3.53, 4.63, 37.11], [-4.13, 0.0, 36.25], [-1.52, 6.23, 35.72], [-0.03, 1.83, 35.73], [-4.59, 2.74, 35.73], [-2.04, 3.6, 34.91], [-2.53, 0.91, 34.21], [-4.13, -1.83, 34.21], [-5.71, 0.93, 34.21], [-6.2, 3.6, 33.47], [-3.62, 2.71, 32.72], [-2.03, 5.41, 32.72], [-0.49, 2.69, 32.72], [-4.12, 0.0, 31.99], [-4.63, 4.51, 31.24], [-6.21, 1.79, 31.24], [-1.54, 0.91, 31.24], [-2.05, 3.6, 30.52], [-5.71, -0.88, 29.73], [-4.1, 1.82, 29.73], [-2.57, -0.92, 29.72], [-6.2, 3.6, 29.14], [-0.52, 4.56, 28.23], [-1.98, 1.8, 28.22], [-3.65, 4.45, 28.23], [-4.13, 0.0, 27.67], [-1.51, -0.65, 26.92], [-6.02, -1.93, 26.91], [-4.87, 2.6, 26.92]], "relaxed_positions_A": [[-2.08, 1.2, 7.09], [-4.16, -0.01, 8.75], [-4.16, 2.39, 10.41], [-2.08, 1.2, 13.93], [-4.16, 0.0, 15.59], [-4.16, 2.4, 17.26], [-2.07, 1.22, 20.72], [-4.15, 0.0, 22.37], [-4.16, 2.39, 24.05], [-4.16, 4.79, 7.09], [-0.0, 7.19, 8.75], [-0.0, 2.39, 10.41], [-4.16, -2.4, 13.93], [0.0, 0.0, 15.59], [0.0, 2.4, 17.26], [-4.13, 4.8, 20.72], [-6.22, 3.6, 22.37], [-6.21, -1.21, 24.05], [-0.0, 4.79, 7.09], [-2.08, 3.59, 8.75], [-2.08, 5.99, 10.41], [0.0, 4.8, 13.93], [-2.08, 3.6, 15.59], [-2.08, 6.0, 17.26], [-6.23, 1.19, 20.72], [-2.07, 3.6, 22.39], [-2.07, -1.18, 24.06], [-6.21, 3.6, 37.74], [-0.42, 4.37, 37.15], [-2.21, 1.8, 37.15], [-3.53, 4.63, 37.14], [-4.13, 0.0, 36.29], [-1.52, 6.23, 35.76], [-0.04, 1.82, 35.76], [-4.6, 2.74, 35.76], [-2.05, 3.6, 34.94], [-2.54, 0.91, 34.25], [-4.14, -1.83, 34.25], [-5.71, 0.92, 34.25], [-6.2, 3.6, 33.5], [-3.62, 2.71, 32.75], [-2.04, 5.4, 32.75], [-0.5, 2.68, 32.75], [-4.13, 0.0, 32.02], [-4.62, 4.52, 31.25], [-6.2, 1.78, 31.25], [-1.56, 0.92, 31.25], [-2.05, 3.61, 30.54], [-5.73, -0.9, 29.74], [-4.12, 1.84, 29.74], [-2.54, -0.93, 29.74], [-6.21, 3.61, 29.16], [-0.54, 4.61, 28.26], [-1.94, 1.8, 28.26], [-3.67, 4.41, 28.26], [-4.13, 0.0, 27.68], [-1.52, -0.61, 26.92], [-5.98, -1.95, 26.92], [-4.9, 2.58, 26.92]], "largest_force_eV_per_A": 0.042}, "run_times": ["structure search with the learned potential PET-MAD and D3 (59 atoms): 157 s on 16 vCPUs (AMD EPYC).", "r²SCAN+rVV10 potentials and edges of a bulk crystal in our DFT code (3 atoms): 5 s on 16 vCPUs (AMD EPYC).", "HSE06 band edges of a bulk crystal in our DFT code (3 atoms): 6 s on 16 vCPUs (AMD EPYC).", "r²SCAN+rVV10 relaxation of a slab in our DFT code, 5 runs (27 to 59 atoms): 50 to 672 s each on 16 vCPUs (Intel Xeon).", "r²SCAN+rVV10 single point of a slab in our DFT code, 5 runs (27 to 59 atoms): 54 to 365 s each on 16 vCPUs (Intel Xeon)."]}